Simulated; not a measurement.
{"property": "local vibrational modes of a defect", "host": "wurtzite AlN", "formula": "AlN", "defect": "B on a site of Al paired with Li on a site of Al", "symbol": "B_Al–Li_Al", "charge": "-1", "space_group_of_the_host": "P6_3mc", "series": ["Local modes of Li on a site of Al paired with another defect, in wurtzite AlN", "Local modes of B_Al–Li_Al in wurtzite AlN, by charge", "Local modes of B_Al–Li_Al(-1) across hosts"], "method": "Every value is calculated by DFT, and not measured, in the plane-wave PAW program VASP 6.6.1, and is in the meta-GGA r²SCAN unless it's under another method's name. The cell has 72 sites, on the lattice of r²SCAN in our DFT code, with one mean-value k-point, a cutoff of 500 eV and the PAW files Al, B_GW, Li_sv_GW and N_GW_new. Its charge has a uniform background, and its forces no correction for that. Each run began with a rough one in PBEsol, from neutral atoms, whose mismatch in charge can set off a BRMIX warning there. The form and spin that it starts from were the lowest at this charge in HSE06, in a search of many sites, shapes and spins in our DFT code, on an earlier build, in which this charge is stable for some Fermi levels. That leaves out states whose carrier spreads into the host's bands. Such a search misses a lower form in about 4% of cases. r²SCAN relaxed that start, and moved each light atom (B#1 and Li#2) by ±0.02 Å along three axes. The other force constants began as the perfect supercell's in r²SCAN, with guessed springs for new bonds. Those that a local mode needs were then calculated, by further moves along it, until at least 95% of it lay along calculated moves. That analysis is by our own code. To compare methods, the screened hybrid HSE06 and the GGAs PBEsol and RPBE were each set to relax the defect in that cell, and to move it there along the highest of those modes, up to three (only the highest of a degenerate set), allowing for a small change in their shape. All keep that one lattice. Each method's own would change its values. There is no dispersion term, spin–orbit coupling, temperature or zero-point expansion of the lattice.", "lab_check": "For modes of heavier atoms, r²SCAN passed a check against 45 measured lines in semiconductors, with none in an oxide. It found no mode for one. Its harmonic values of the rest were 2.0% off on average and 9% at worst, and its changes between defects in one host were 8% off, with the right sign in 269 of the 270 that were over 3%. HSE06 was about 2% off, and PBEsol and RPBE 3 to 4% too low. Over both H and heavier atoms, 45 isotope shifts were 4.6% off. Most of the measured lines were read in abstracts, reviews and tables, and no mode in a gap of the host's bands was among them.", "known_error": "In 95 defects in oxides, nitrides and other crystals with wide gaps, a cell of about twice this size changed local modes by 0.5% on average and 2.6% at most, but for one that relaxed otherwise. A 2×2×2 k-mesh changed those of about 120 defects by 0.2% on average and 3% at most. Harder PAW files at 950 eV changed 115 defects' modes by 0.5% on average and 7% at most. Moving every atom changed three defects' by at most 0.2%. A mode near a band's edge can count as local in one cell and not in another, and one can be missed if it's weakly localised, above all in a gap, or if it lies mostly on a displaced neighbour. Under 1,000 cm⁻¹ HSE06's values, which come from its forces, are now and then rough. ", "definitions": "A local mode here lies outside the perfect crystal's phonon bands (over 1% above their top, or in a gap and 2.5% clear of them), and has at least 30% of its kinetic energy on the light atoms and their neighbours. The defect's other atoms may have modes of their own, which are given apart, and only where they were calculated and lie over 2% above the bands. The point group is that of the atoms within about 3 Å of the defect, to 0.05 Å. Modes that it makes degenerate are given as one, at their mean, since the cell's shape and its k-points can split them, and can lower the point group too. Wavenumbers are harmonic unless they're called anharmonic, and are for each element's commonest isotope. Whether a mode shows in infrared absorption or Raman scattering isn't calculated. A light atom's force constants and own wavenumbers are with every other atom held, along its three principal axes, and aren't lines of a spectrum. Its quartiles are those of the wavenumbers among which its kinetic energy along that axis is shared once all atoms move. Inside the host's bands these are rough, since they rest mostly on the perfect crystal's force constants, and are no sharp lines. A small v is a vacancy.", "notes": ["It may have further local modes, whose calculation didn't settle."], "structure_in_r²SCAN": {"shape": "One B lies on a 4-fold site of Al, with 4 N at 1.60 to 1.69 Å. One Li lies on a 4-fold site of Al, with 4 N at 1.95 to 2.42 Å. Those two atoms are 3.30 Å apart.", "point_group": "C1", "atoms_Å": {"B#1": "0.000 0.000 0.000", "Li#2": "3.299 0.066 0.004", "N#3": "1.167 -0.903 -0.623", "N#4": "0.041 -0.012 1.651", "N#5": "0.038 1.575 -0.562", "N#6": "-1.357 -0.820 -0.580", "N#7": "3.171 1.885 -0.674", "N#8": "4.815 -0.970 -0.668", "N#9": "3.154 -0.024 1.970", "N#10": "3.146 -0.025 -3.123"}, "largest_force_left_eV/Å": 0.006}, "electrons_in_r²SCAN": {"net_spin_μB": 1, "moments_in_the_atoms'_spheres_μB": {"N#3": 0.54, "N#6": 0.08}, "least_gap_within_one_spin_at_the_k_point_eV": 0.85, "energies_of_other_net_spins_above_it_unrelaxed_eV": {"3 μB": 5.4}}, "top_of_the_host's_phonon_bands_in_r²SCAN": "898 cm⁻¹, from the force constants of a perfect cell of 160 sites. Those lack the long-range field of the longest longitudinal optical waves, which may lie higher, or in a gap. Without that field a gap among the optical bands can also close, and a mode in it then isn't listed.", "local_modes": [{"r²SCAN_wavenumber_cm⁻¹": 599, "degeneracy": 1, "lies": "in the gap between the host's phonon bands, from 577 to 623 cm⁻¹", "motion": "It's mostly a motion of other atoms, with under a tenth of its kinetic energy on B#1 and Li#2.", "shares_of_its_kinetic_energy": {"N#10": 0.14, "N#8": 0.1, "Li#2": 0.09, "N#3": 0.08, "N#5": 0.05, "N#6": 0.03, "N#7": 0.03}, "moves_for_a_longest_of_1": {"B#1": "0.03 -0.22 0.05", "Li#2": "-0.48 0.27 0.83", "N#3": "-0.02 -0.09 0.69", "N#4": "-0.21 0.14 -0.13", "N#5": "0.01 0.04 -0.52", "N#6": "-0.04 -0.23 -0.37", "N#7": "0.01 0.41 -0.16", "N#8": "0.63 -0.34 -0.30", "N#9": "-0.03 0.03 0.06", "N#10": "0.10 -0.01 0.89"}, "changes_of_bonds_with_those_moves": {"B#1–N#3": -0.35, "B#1–N#4": -0.19, "B#1–N#5": 0.43, "B#1–N#6": 0.2, "Li#2–N#7": 0.44, "Li#2–N#8": 1.57, "Li#2–N#9": -0.79, "Li#2–N#3": -0.22}, "isotopes_in_r²SCAN": [{"change": "⁶Li in place of ⁷Li at Li#2", "no_value": "It then mixes with other modes, or no longer counts as local."}], "by_method_cm⁻¹": {"r²SCAN": 599, "HSE06": 595, "PBEsol": 590, "RPBE": 596}, "methods'_range_as_%_of_their_mean": 1.6}], "light_atoms_in_r²SCAN": [{"atom": "B#1", "neighbours_Å": {"N#3": 1.602, "N#4": 1.651, "N#5": 1.673, "N#6": 1.688}, "principal_axes": [{"axis": "-0.64 0.51 0.57", "force_constant_eV/Å²": 19.1, "own_wavenumber_cm⁻¹": 686, "quartiles_cm⁻¹": [550, 720, 820]}, {"axis": "-0.20 0.61 -0.76", "force_constant_eV/Å²": 15.9, "own_wavenumber_cm⁻¹": 626, "quartiles_cm⁻¹": [520, 580, 750]}, {"axis": "0.74 0.60 0.29", "force_constant_eV/Å²": 12.0, "own_wavenumber_cm⁻¹": 544, "quartiles_cm⁻¹": [430, 510, 570]}]}, {"atom": "Li#2", "neighbours_Å": {"N#7": 1.945, "N#8": 1.956, "N#9": 1.974, "N#3": 2.424}, "principal_axes": [{"axis": "0.45 -0.89 0.05", "force_constant_eV/Å²": 7.76, "own_wavenumber_cm⁻¹": 549, "quartiles_cm⁻¹": [470, 580, 610]}, {"axis": "-0.39 -0.14 0.91", "force_constant_eV/Å²": 6.7, "own_wavenumber_cm⁻¹": 510, "quartiles_cm⁻¹": [430, 540, 570]}, {"axis": "0.81 0.43 0.41", "force_constant_eV/Å²": 3.33, "own_wavenumber_cm⁻¹": 359, "quartiles_cm⁻¹": [320, 360, 390]}]}], "bonds_by_method_Å": {"mean from B#1 to N#3 and N#4": {"r²SCAN": 1.627, "HSE06": 1.626, "PBEsol": 1.613, "RPBE": 1.619}, "mean from Li#2 to N#7, N#8 and N#9": {"r²SCAN": 1.958, "HSE06": 1.953, "PBEsol": 1.962, "RPBE": 1.956}}, "host_crystal": {"primitive_cell_Å": ["3.1071 0.0000 0.0000", "-1.5536 2.6908 0.0000", "0.0000 0.0000 4.9789"], "supercell_matrices": {"72 sites": [[-3, -1, -1], [3, 1, -1], [0, -3, 1]]}}, "run_times": ["r²SCAN relaxation, force constants and local modes, in VASP, in the small cell (72 atoms): 6,847 s on 16 vCPUs (Intel Xeon).", "HSE06 relaxation and displacements, in VASP, in the small cell (72 atoms): 1,036 s on 32 vCPUs (AMD EPYC).", "PBEsol relaxation and displacements, in VASP, in the small cell (72 atoms): 414 s on 16 vCPUs (AMD EPYC).", "RPBE relaxation and displacements, in VASP, in the small cell (72 atoms): 250 s on 16 vCPUs (Intel Xeon).", "r²SCAN single point at another spin, in VASP, in the small cell (72 atoms): 141 s on 16 vCPUs (AMD EPYC)."]}